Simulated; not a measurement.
{"material": "Pnma Ni₃B(011) on C2/c Y₂MoO₆(010)", "family": "metals on semiconductors and insulators", "design": {"substrate": "Y2MoO6", "film": "Ni3B", "fit": 1}, "method": "One abrupt interface between two stoichiometric slabs in vacuum, at 0 K, with the film strained to the substrate. Indices are on the axes of each space group's standard setting. Each crystal was relaxed beforehand in r²SCAN+rVV10 in VASP. The learned potential PET-MAD ranked its faces and endings, and with D3 chose the arrangement, and but for magnetic metals and some other magnets set the film's thinning and inner displacements and each slab's far face, which DFT holds as they are. r²SCAN+rVV10 in our DFT code (PAW, 480 eV, dipole correction) relaxed up to 6 Å on each side of the interface, and the same atoms of each slab alone, for up to three pairs of endings. The values are those of the pair with the highest work of separation less the cost of its two cuts, which is the potential's less what the bare slabs gain in DFT. Band edges are those of the unstrained bulk crystals in HSE06, plus any spin–orbit shift from r²SCAN in VASP, lined up by the atoms' potentials in each slab's middle, and followed to the interface along any field there.", "check_against_measurements": {"summary": "The barriers were compared with published measurements on 249 pairs, whatever face was measured and with a pair's two barriers related by its measured gap, and were 0.45 eV off for electrons and 0.53 for holes (root mean square), with the largest misses on wide gaps. Their differences between two substrates under one metal beat predicting none, though for electrons only narrowly without the gaps of over 5 eV, but those between two metals on one substrate didn't: they were 0.44 eV off against 0.38, though 70% of those measured at 0.2 eV or more had the right sign. The works were compared with those of 62 pairs, mostly from liquid drops on ceramics or glass and then raised by 28% (the median by which the solid metals' calculated surface energies exceed their liquids' measured surface tensions), and were 0.76 J/m² too high on average, most of all on nitrides, SiC and diamond, and their differences were worse than predicting none (1.04 against 0.54 J/m²). The dipole is unchecked. Where two metals' barriers were calculated to differ by 0.65 eV or more, the measured difference was typically a third of that, so a ranking of metals is the calculation's, and may not hold in real contacts. The 25 electron barriers that were calculated at 0.6 eV or less, with 1.5 eV or more for holes, were 0.5 eV too low on average. About a fifth of the library was added after this comparison: most of its magnets, ordered alloys and semimetals, every crystal of over 24 atoms, and those with Pr, Nd or a noble gas. Eleven electron barriers with those metals, seven of them Cr's, were then 0.77 eV off, or 0.43 without Cr on BN, which was 2.2 eV too low. Three more were stopped unfinished.", "properties": {"electron barrier": {"bar": "missed, with an error in a change of substrate of 0.63 eV, against a bar of 0.40 and 1.31 for predicting no change", "least_change_taken_as_resolved": "0.65 eV"}, "hole barrier": {"bar": "missed, with an error in a change of substrate of 0.80 eV, against a bar of 0.40 and 1.71 for predicting no change", "least_change_taken_as_resolved": "0.8 eV"}}, "failed": {"a barrier's change between two metals on one substrate": "an error of 0.44 eV, against a bar of 0.40 and 0.38 for predicting no change", "work of separation": "an error in a change of 1.04 J/m², against a bar of 0.45 and 0.54 for predicting no change"}}, "known_limit": "Against measurements of liquid metals on crystals with a gap, this method's works of separation did worse than predicting no change. They are those of ideal, clean faces, and can be many times the measured ones, above all on diamond, SiC and nitrides.", "warnings": ["Only those faces of Y₂MoO₆ that have small cells were tried, so it may have one of lower energy.", "Nothing tests how far the two crystals would react in time, or whether this interface could be grown. Other faces, endings or oxygen contents can give very different values."], "substrate": {"formula": "Y2MoO6", "space_group": "C2/c", "lattice_lengths_A": [16.307, 10.98, 5.335], "face": "(010)", "cells_in_the_ending": 1, "outer_planes_before_relaxing": "O₄, O₂ at 0.4 Å, Y₃ at 1.0 Å, YMo₂ at 1.3 Å", "on_the_relaxed_bare_face": "each element's outermost atom lies at a depth of 0.0 Å for O, 0.9 Å for Y and 1.1 Å for Mo", "hse06_gap_eV": 3.33, "r2scan_rvv10_gap_without_spin_orbit_coupling_eV": 2.3, "spin_orbit_coupling_included": true, "bare_ionisation_energy_eV": 7.83, "bare_electron_affinity_eV": 4.5}, "film": {"formula": "Ni3B", "space_group": "Pnma", "lattice_lengths_A": [5.139, 6.54, 4.328], "face": "(011)", "cells_in_the_ending": 1, "outer_planes_before_relaxing": "Ni₂, Ni₂ at 0.3 Å, B₂ at 0.7 Å, Ni₂ at 1.0 Å", "on_the_relaxed_bare_face": "each element's outermost atom lies at a depth of 0.0 Å for Ni and 0.4 Å for B", "note": "The lattice lengths are the unstrained crystal's, and the bare levels the strained film's.", "bare_work_function_eV": 4.88}, "fit": "2 cells of Ni₃B(011) on 1 of Y₂MoO₆(010), with [100] along [001], in 82.6 Å² and 272 atoms; the film is strained by +3.9% and −1.4% in the plane and −1.4% along its normal", "values": {"electron_barrier_eV": 0.42, "hole_barrier_eV": 2.92, "work_of_separation_J_per_m2": 1.74, "shortest_distance_across_A": 1.81, "interface_dipole_eV": -0.04}, "standard_errors": {"work_of_separation_J_per_m2": 0.05, "interface_dipole_eV": 0.02, "shortest_distance_across_A": 0.02}, "definitions": {"electron_barrier_eV": "The substrate's conduction edge less the Fermi level.", "hole_barrier_eV": "The Fermi level less the substrate's valence edge.", "work_of_separation_J_per_m2": "The energy to part the interface into two relaxed slabs, with the film still strained.", "shortest_distance_across_A": "The shortest distance between an atom of the substrate and one of the film.", "interface_dipole_eV": "How far joining raises the film's levels against the substrate's, from where a common vacuum level puts them.", "standard_errors": "Rough allowances for tied endings, a field in a slab, charge in r²SCAN's bands or a semimetal's gap on the k-mesh. They aren't statistical, and leave out the method's own error."}, "search": ["the learned potential PET-MAD, with D3's dispersion, relaxed 72 placings of 6 pairs of endings, and has a work of separation of 1.84 J/m² for this one", "Y₂MoO₆ ends, before relaxing and in one cell of its face, in O₄, O₂ at 0.4 Å, Y₃ at 1.0 Å, YMo₂ at 1.3 Å", "Ni₃B ends, before relaxing and in one cell of its face, in Ni₂, Ni₂ at 0.3 Å, B₂ at 0.7 Å, Ni₂ at 1.0 Å"], "other_endings": ["in the same DFT with Y₂MoO₆ ending in O, O₃ at 0.5 Å, O₂ at 0.8 Å, Y₃ at 1.4 Å (the cut goes through a plane of O₄, and leaves it partly filled, with O), which ranks 0.01 J/m² behind: electron barrier 0.41 eV, hole barrier 2.92 eV, dipole +0.01 eV and work of separation 1.83 J/m², with a bare ionisation energy of 7.79 eV for Y₂MoO₆ and Ni–O nearest across (its joined cell's furthest atom, of O, moved 1.42 Å; less sure, for a rearranged joined cell)", "in the same DFT with Ni₃B ending in Ni, Ni at 0.9 Å, Ni₂ at 1.2 Å, B₂ at 1.6 Å (the cut goes through a plane of Ni₂, and leaves it partly filled, with Ni), which ranks 0.36 J/m² behind: electron barrier 0.41 eV, hole barrier 2.92 eV, dipole −0.35 eV and work of separation 1.65 J/m², with a bare work function of 4.56 eV for Ni₃B and Ni–O nearest across (its joined cell's furthest atom, of O, moved 1.25 Å; less sure, for a rearranged joined cell)", "another pair of endings ties with the first, in this ranking or in the potential's alone, so its values could have come first"], "bonding": "shortest distance across 1.81 Å (Ni–O, the film's atom first); contacts within 1.17 times their covalent radii and 0.7 Å of both atoms' shortest: Ni–O 9.7 per nm² at 1.81–2.01 Å, B–Y 1.2 per nm² at 3.18 Å, Ni–Y 2.4 per nm² at 3.30–3.36 Å", "structure": {"cell_A": [[5.335, 0.0, 0.0], [0.23, 15.488, 0.0], [0.0, 0.0, 50.4]], "symbols": "O O O O O O Y Y Y Y Mo Mo O O O O O O O O O O O O Mo Mo Y Y Y Y O O O O O O O O O O O O Y Y Y Y Mo Mo O O O O O O O O O O O O Mo Mo Y Y Y Y O O O O O O O O O O O O Y Y Y Y Mo Mo O O O O O O O O O O O O Mo Mo Y Y Y Y O O O O O O O O O O O O Y Y Y Y Mo Mo O O O O O O O O O O O O Mo Mo Y Y Y Y O O O O O O Ni Ni Ni Ni B B Ni Ni Ni Ni B B Ni Ni Ni Ni Ni Ni Ni Ni B B Ni Ni Ni Ni B B Ni Ni Ni Ni Ni Ni Ni Ni B B Ni Ni Ni Ni B B Ni Ni Ni Ni Ni Ni Ni Ni B B Ni Ni Ni Ni B B Ni Ni Ni Ni Ni Ni Ni Ni B B Ni Ni Ni Ni B B Ni Ni Ni Ni Ni Ni Ni Ni B B Ni Ni Ni Ni B B Ni Ni Ni Ni Ni Ni Ni Ni B B Ni Ni Ni Ni B B Ni Ni Ni Ni Ni Ni Ni Ni B B Ni Ni Ni Ni B B Ni Ni Ni Ni", "substrate_atoms": 144, "positions_from_the_learned_potential_A": [[0.23, 14.11, 7.4], [2.66, 1.37, 7.4], [5.15, 9.16, 7.4], [3.1, 6.32, 7.41], [3.21, 11.26, 7.63], [5.03, 4.22, 7.63], [4.23, 15.49, 8.31], [1.49, 12.91, 8.45], [1.41, 2.58, 8.45], [1.46, 7.74, 8.68], [4.26, 10.17, 8.54], [3.98, 5.31, 8.54], [5.41, 11.38, 9.3], [2.84, 4.1, 9.31], [2.96, 9.25, 9.43], [5.3, 6.22, 9.42], [2.81, 14.32, 9.55], [0.09, 1.17, 9.55], [0.22, 8.9, 10.02], [2.7, 6.58, 10.02], [5.41, 13.87, 10.21], [2.83, 1.61, 10.21], [2.73, 11.93, 10.37], [0.17, 3.56, 10.37], [4.0, 13.05, 11.02], [4.24, 2.44, 11.02], [1.33, 0.0, 11.06], [1.27, 10.33, 11.31], [1.63, 5.15, 11.31], [4.12, 7.74, 11.36], [4.82, 11.84, 12.03], [3.41, 3.65, 12.03], [3.35, 14.25, 12.17], [4.88, 1.24, 12.17], [2.74, 9.17, 12.37], [0.16, 6.32, 12.37], [2.83, 6.32, 12.79], [5.4, 9.16, 12.79], [2.19, 1.24, 12.93], [0.7, 14.25, 12.93], [0.74, 3.65, 13.15], [2.16, 11.84, 13.15], [1.45, 7.74, 13.77], [4.28, 5.13, 13.86], [3.95, 10.36, 13.86], [4.0, 0.0, 14.07], [1.55, 2.39, 14.14], [1.34, 13.1, 14.14], [2.78, 3.55, 14.84], [5.45, 11.94, 14.84], [0.15, 1.64, 15.01], [2.74, 13.85, 15.01], [5.38, 6.61, 15.18], [2.85, 8.87, 15.18], [2.73, 1.13, 15.49], [5.5, 14.36, 15.49], [2.63, 6.11, 15.66], [0.27, 9.38, 15.66], [5.34, 4.19, 15.83], [2.89, 11.29, 15.83], [1.23, 5.36, 16.53], [1.67, 10.13, 16.53], [4.12, 7.74, 16.6], [3.83, 2.61, 16.8], [4.4, 12.88, 16.8], [1.33, 0.0, 16.9], [2.04, 4.1, 17.52], [0.85, 11.39, 17.52], [0.59, 6.51, 17.74], [2.31, 8.98, 17.74], [5.29, 1.42, 17.88], [2.95, 14.07, 17.88], [0.28, 14.07, 18.28], [2.62, 1.42, 18.28], [4.98, 8.98, 18.42], [3.26, 6.51, 18.42], [3.52, 11.39, 18.64], [4.71, 4.1, 18.64], [4.0, 0.0, 19.26], [1.73, 12.88, 19.35], [1.17, 2.61, 19.35], [1.45, 7.74, 19.56], [4.33, 10.13, 19.63], [3.9, 5.36, 19.63], [0.23, 11.29, 20.33], [2.67, 4.19, 20.33], [2.94, 9.38, 20.5], [5.3, 6.11, 20.5], [2.83, 14.36, 20.67], [0.07, 1.13, 20.67], [0.18, 8.87, 20.98], [2.72, 6.61, 20.98], [5.41, 13.85, 21.15], [2.82, 1.64, 21.15], [2.78, 11.94, 21.32], [0.11, 3.55, 21.32], [4.01, 13.1, 22.02], [4.22, 2.39, 22.02], [1.33, 0.0, 22.09], [1.28, 10.36, 22.3], [1.61, 5.13, 22.3], [4.12, 7.74, 22.39], [4.83, 11.84, 23.01], [3.4, 3.65, 23.01], [3.37, 14.25, 23.23], [4.86, 1.24, 23.23], [2.73, 9.16, 23.41], [0.16, 6.33, 23.38], [2.83, 6.32, 23.78], [5.4, 9.17, 23.82], [2.22, 1.24, 24.05], [0.69, 14.27, 24.01], [0.73, 3.62, 24.07], [2.18, 11.82, 24.2], [1.47, 7.74, 24.75], [4.28, 5.12, 24.77], [3.94, 10.31, 24.88], [4.22, 15.47, 25.07], [1.53, 2.46, 25.14], [1.31, 13.05, 25.14], [2.84, 3.53, 25.82], [5.35, 11.97, 25.76], [0.22, 1.49, 25.99], [2.68, 13.83, 26.05], [0.13, 6.49, 26.12], [2.84, 8.87, 26.22], [2.91, 1.1, 26.7], [5.4, 14.34, 26.66], [2.7, 6.18, 26.62], [0.3, 9.2, 26.75], [0.24, 3.96, 26.64], [2.93, 11.17, 27.07], [1.28, 5.29, 27.38], [1.7, 9.92, 27.67], [4.19, 7.62, 27.52], [4.02, 2.67, 27.75], [4.27, 12.79, 27.75], [1.31, 0.07, 27.71], [2.42, 4.27, 28.41], [0.65, 11.37, 28.26], [0.21, 5.98, 28.65], [2.37, 8.49, 28.71], [0.62, 2.0, 28.7], [2.73, 14.02, 28.8], [0.58, 0.53, 43.0], [3.3, 12.13, 42.98], [5.22, 10.59, 42.9], [4.19, 14.45, 42.91], [2.5, 0.24, 42.56], [1.37, 11.86, 42.58], [2.26, 10.05, 42.31], [1.78, 13.92, 42.32], [4.05, 1.03, 41.62], [5.19, 12.65, 41.62], [3.95, 10.91, 41.37], [5.45, 14.79, 41.37], [1.49, 0.49, 40.84], [2.36, 12.1, 40.83], [0.47, 10.44, 40.56], [3.58, 14.31, 40.56], [0.87, 13.79, 39.72], [3.04, 2.17, 39.72], [4.87, 0.48, 39.42], [4.33, 12.1, 39.43], [2.73, 13.29, 39.03], [1.16, 1.68, 39.03], [2.45, 15.48, 38.67], [1.61, 11.62, 38.67], [4.33, 14.13, 38.07], [5.03, 10.25, 38.07], [3.81, 0.81, 37.72], [5.38, 12.43, 37.72], [1.64, 13.65, 37.35], [2.24, 2.03, 37.35], [0.35, 0.37, 37.04], [3.49, 11.98, 37.04], [0.81, 11.4, 36.16], [3.24, 15.27, 36.16], [5.09, 13.61, 35.85], [4.14, 1.99, 35.86], [2.69, 10.95, 35.48], [1.35, 14.83, 35.48], [2.4, 13.13, 35.13], [1.47, 1.51, 35.13], [4.29, 11.77, 34.53], [4.88, 0.15, 34.54], [4.0, 13.94, 34.17], [5.24, 2.36, 34.18], [1.62, 11.29, 33.81], [2.41, 15.16, 33.8], [0.53, 13.48, 33.49], [3.36, 1.87, 33.49], [0.69, 1.32, 32.68], [3.14, 12.92, 32.63], [5.07, 11.29, 32.34], [4.32, 15.15, 32.37], [2.52, 0.85, 31.84], [1.27, 12.5, 31.84], [2.35, 10.77, 31.58], [1.55, 14.64, 31.63], [4.15, 1.7, 30.97], [4.96, 13.33, 30.92], [3.93, 11.56, 30.72], [5.33, 15.36, 30.68], [1.2, 1.15, 30.29], [2.49, 12.82, 30.25], [0.47, 11.24, 30.06], [3.45, 15.11, 30.12], [0.7, 8.27, 43.0], [3.19, 4.39, 42.98], [5.1, 2.85, 42.9], [4.08, 6.71, 42.91], [2.61, 7.98, 42.56], [1.26, 4.12, 42.58], [2.15, 2.31, 42.31], [1.66, 6.18, 42.32], [4.17, 8.78, 41.62], [5.07, 4.91, 41.62], [3.84, 3.17, 41.37], [5.34, 7.04, 41.37], [1.6, 8.23, 40.84], [2.25, 4.36, 40.83], [0.35, 2.69, 40.56], [3.46, 6.57, 40.56], [0.75, 6.04, 39.72], [3.15, 9.91, 39.72], [4.98, 8.22, 39.42], [4.21, 4.35, 39.43], [2.62, 5.55, 39.03], [1.27, 9.42, 39.03], [2.33, 7.74, 38.67], [1.49, 3.87, 38.67], [4.21, 6.38, 38.07], [4.92, 2.51, 38.07], [3.92, 8.55, 37.72], [5.27, 4.68, 37.72], [1.53, 5.9, 37.35], [2.35, 9.77, 37.35], [0.47, 8.11, 37.04], [3.38, 4.24, 37.04], [0.7, 3.65, 36.16], [3.12, 7.53, 36.16], [4.97, 5.86, 35.85], [4.26, 9.73, 35.86], [2.58, 3.21, 35.48], [1.24, 7.08, 35.48], [2.29, 5.38, 35.13], [1.58, 9.26, 35.13], [4.16, 4.04, 34.51], [5.0, 7.88, 34.51], [3.89, 6.18, 34.14], [5.34, 10.07, 34.17], [1.54, 3.55, 33.81], [2.3, 7.41, 33.78], [0.43, 5.72, 33.47], [3.46, 9.62, 33.48], [0.8, 9.05, 32.6], [3.07, 5.17, 32.53], [5.0, 3.59, 32.33], [4.22, 7.34, 32.34], [2.64, 8.61, 31.89], [1.18, 4.79, 31.75], [2.25, 3.0, 31.61], [1.44, 6.87, 31.59], [4.31, 9.49, 30.98], [4.94, 5.62, 30.55], [3.88, 3.78, 30.76], [5.22, 7.74, 30.71], [1.34, 8.94, 30.19], [2.47, 4.99, 30.17], [0.37, 3.36, 30.07], [3.29, 7.45, 30.19]], "relaxed_positions_A": [[0.23, 14.11, 7.4], [2.66, 1.37, 7.4], [5.15, 9.16, 7.4], [3.1, 6.32, 7.41], [3.21, 11.26, 7.63], [5.03, 4.22, 7.63], [4.23, 15.49, 8.31], [1.49, 12.91, 8.45], [1.41, 2.58, 8.45], [1.46, 7.74, 8.68], [4.26, 10.17, 8.54], [3.98, 5.31, 8.54], [5.41, 11.38, 9.3], [2.84, 4.1, 9.31], [2.96, 9.25, 9.43], [5.3, 6.22, 9.42], [2.81, 14.32, 9.55], [0.09, 1.17, 9.55], [0.22, 8.9, 10.02], [2.7, 6.58, 10.02], [5.41, 13.87, 10.21], [2.83, 1.61, 10.21], [2.73, 11.93, 10.37], [0.17, 3.56, 10.37], [4.0, 13.05, 11.02], [4.24, 2.44, 11.02], [1.33, 0.0, 11.06], [1.27, 10.33, 11.31], [1.63, 5.15, 11.31], [4.12, 7.74, 11.36], [4.82, 11.84, 12.03], [3.41, 3.65, 12.03], [3.35, 14.25, 12.17], [4.88, 1.24, 12.17], [2.74, 9.17, 12.37], [0.16, 6.32, 12.37], [2.83, 6.32, 12.79], [5.4, 9.16, 12.79], [2.19, 1.24, 12.93], [0.7, 14.25, 12.93], [0.74, 3.65, 13.15], [2.16, 11.84, 13.15], [1.45, 7.74, 13.77], [4.28, 5.13, 13.86], [3.95, 10.36, 13.86], [4.0, 0.0, 14.07], [1.55, 2.39, 14.14], [1.34, 13.1, 14.14], [2.78, 3.55, 14.84], [5.45, 11.94, 14.84], [0.15, 1.64, 15.01], [2.74, 13.85, 15.01], [5.38, 6.61, 15.18], [2.85, 8.87, 15.18], [2.73, 1.13, 15.49], [5.5, 14.36, 15.49], [2.63, 6.11, 15.66], [0.27, 9.38, 15.66], [5.34, 4.19, 15.83], [2.89, 11.29, 15.83], [1.23, 5.36, 16.53], [1.67, 10.13, 16.53], [4.12, 7.74, 16.6], [3.83, 2.61, 16.8], [4.4, 12.88, 16.8], [1.33, 0.0, 16.9], [2.04, 4.1, 17.52], [0.85, 11.39, 17.52], [0.59, 6.51, 17.74], [2.31, 8.98, 17.74], [5.29, 1.42, 17.88], [2.95, 14.07, 17.88], [0.28, 14.07, 18.28], [2.62, 1.42, 18.28], [4.98, 8.98, 18.42], [3.26, 6.51, 18.42], [3.52, 11.39, 18.64], [4.71, 4.1, 18.64], [4.0, 0.0, 19.26], [1.73, 12.88, 19.35], [1.17, 2.61, 19.35], [1.45, 7.74, 19.56], [4.33, 10.13, 19.63], [3.9, 5.36, 19.63], [0.23, 11.29, 20.33], [2.67, 4.19, 20.33], [2.94, 9.38, 20.5], [5.3, 6.11, 20.5], [2.83, 14.36, 20.67], [0.07, 1.13, 20.67], [0.18, 8.87, 20.98], [2.72, 6.61, 20.98], [5.41, 13.85, 21.15], [2.82, 1.64, 21.15], [2.78, 11.94, 21.32], [0.11, 3.55, 21.32], [4.01, 13.1, 22.02], [4.22, 2.39, 22.02], [1.33, 0.0, 22.09], [1.28, 10.36, 22.3], [1.61, 5.13, 22.3], [4.12, 7.74, 22.39], [4.83, 11.84, 23.01], [3.4, 3.65, 23.01], [3.37, 14.25, 23.23], [4.86, 1.24, 23.23], [2.73, 9.16, 23.37], [0.17, 6.33, 23.34], [2.84, 6.32, 23.75], [5.4, 9.17, 23.79], [2.21, 1.23, 24.05], [0.68, 14.28, 24.0], [0.75, 3.63, 24.06], [2.16, 11.81, 24.21], [1.48, 7.74, 24.75], [4.29, 5.11, 24.78], [3.94, 10.32, 24.88], [4.21, 15.48, 25.1], [1.52, 2.46, 25.16], [1.29, 13.06, 25.15], [2.85, 3.52, 25.82], [5.31, 11.97, 25.75], [0.21, 1.46, 26.0], [2.67, 13.85, 26.04], [0.13, 6.49, 26.06], [2.88, 8.85, 26.18], [2.89, 1.11, 26.71], [5.41, 14.32, 26.65], [2.72, 6.17, 26.57], [0.31, 9.19, 26.7], [0.21, 3.95, 26.62], [2.91, 11.17, 27.06], [1.29, 5.29, 27.34], [1.7, 9.9, 27.64], [4.2, 7.61, 27.49], [4.0, 2.69, 27.77], [4.27, 12.77, 27.74], [1.3, 0.07, 27.73], [2.38, 4.26, 28.42], [0.6, 11.31, 28.27], [0.27, 6.06, 28.58], [2.4, 8.47, 28.69], [0.61, 2.03, 28.7], [2.75, 14.02, 28.77], [0.58, 0.51, 43.01], [3.31, 12.12, 43.0], [5.22, 10.58, 42.92], [4.19, 14.44, 42.92], [2.5, 0.22, 42.57], [1.38, 11.85, 42.59], [2.27, 10.04, 42.33], [1.78, 13.91, 42.33], [4.05, 1.02, 41.64], [5.19, 12.64, 41.63], [3.95, 10.9, 41.38], [5.45, 14.77, 41.39], [1.49, 0.47, 40.85], [2.37, 12.09, 40.85], [0.47, 10.42, 40.57], [3.58, 14.3, 40.57], [0.87, 13.77, 39.73], [3.04, 2.15, 39.73], [4.87, 0.47, 39.43], [4.33, 12.08, 39.44], [2.73, 13.28, 39.04], [1.16, 1.67, 39.04], [2.45, 15.47, 38.68], [1.61, 11.6, 38.68], [4.33, 14.11, 38.09], [5.04, 10.24, 38.08], [3.81, 0.8, 37.74], [5.38, 12.41, 37.73], [1.65, 13.63, 37.37], [2.24, 2.02, 37.36], [0.35, 0.35, 37.05], [3.5, 11.97, 37.06], [0.82, 11.38, 36.17], [3.24, 15.26, 36.17], [5.09, 13.59, 35.86], [4.15, 1.98, 35.87], [2.69, 10.94, 35.49], [1.35, 14.81, 35.5], [2.41, 13.11, 35.15], [1.47, 1.5, 35.15], [4.29, 11.75, 34.54], [4.89, 0.14, 34.55], [4.0, 13.94, 34.19], [5.24, 2.36, 34.2], [1.63, 11.27, 33.82], [2.42, 15.15, 33.81], [0.54, 13.47, 33.51], [3.35, 1.86, 33.5], [0.69, 1.32, 32.69], [3.16, 12.92, 32.64], [5.07, 11.3, 32.35], [4.33, 15.16, 32.37], [2.52, 0.86, 31.83], [1.27, 12.51, 31.84], [2.37, 10.78, 31.58], [1.54, 14.65, 31.64], [4.16, 1.7, 30.97], [4.97, 13.34, 30.92], [3.94, 11.58, 30.71], [5.34, 15.36, 30.64], [1.2, 1.18, 30.31], [2.51, 12.86, 30.26], [0.5, 11.28, 30.08], [3.45, 15.13, 30.12], [0.7, 8.25, 43.01], [3.19, 4.37, 43.0], [5.11, 2.83, 42.92], [4.08, 6.7, 42.92], [2.62, 7.96, 42.57], [1.26, 4.1, 42.59], [2.15, 2.29, 42.33], [1.67, 6.16, 42.33], [4.17, 8.76, 41.64], [5.07, 4.89, 41.63], [3.84, 3.16, 41.38], [5.34, 7.03, 41.39], [1.6, 8.22, 40.85], [2.25, 4.34, 40.85], [0.36, 2.68, 40.57], [3.47, 6.55, 40.57], [0.75, 6.03, 39.73], [3.15, 9.9, 39.73], [4.99, 8.21, 39.43], [4.22, 4.34, 39.44], [2.62, 5.54, 39.04], [1.27, 9.41, 39.04], [2.34, 7.73, 38.68], [1.5, 3.86, 38.68], [4.22, 6.37, 38.09], [4.92, 2.49, 38.08], [3.93, 8.54, 37.74], [5.27, 4.67, 37.73], [1.53, 5.89, 37.37], [2.36, 9.76, 37.36], [0.47, 8.1, 37.05], [3.38, 4.23, 37.06], [0.7, 3.64, 36.17], [3.13, 7.51, 36.17], [4.98, 5.85, 35.86], [4.26, 9.72, 35.87], [2.58, 3.2, 35.49], [1.24, 7.07, 35.5], [2.29, 5.37, 35.15], [1.59, 9.24, 35.15], [4.16, 4.02, 34.53], [5.01, 7.87, 34.53], [3.89, 6.19, 34.16], [5.35, 10.06, 34.18], [1.55, 3.54, 33.82], [2.29, 7.4, 33.79], [0.44, 5.71, 33.48], [3.46, 9.6, 33.49], [0.79, 9.05, 32.6], [3.07, 5.18, 32.56], [5.0, 3.57, 32.35], [4.21, 7.37, 32.36], [2.64, 8.63, 31.87], [1.19, 4.78, 31.75], [2.28, 3.01, 31.62], [1.45, 6.88, 31.58], [4.32, 9.52, 30.98], [4.9, 5.62, 30.71], [3.89, 3.78, 30.76], [5.23, 7.73, 30.72], [1.33, 8.97, 30.18], [2.5, 5.02, 30.17], [0.4, 3.42, 30.09], [3.3, 7.48, 30.19]], "largest_force_eV_per_A": 0.059}, "run_times": ["structure search with the learned potential PET-MAD and D3 (272 atoms): 1,228 s on 16 vCPUs (AMD EPYC).", "r²SCAN+rVV10 potentials and edges of a bulk crystal in our DFT code (36 atoms): 29 s on 16 vCPUs (Intel Xeon).", "HSE06 band edges of a bulk crystal in our DFT code (36 atoms): 14 s on 60 vCPUs (AMD EPYC).", "r²SCAN+rVV10 relaxation of a slab in our DFT code, 7 runs (128 to 272 atoms): 195 to 3,165 s each on 16 vCPUs (AMD EPYC, Intel Xeon).", "r²SCAN+rVV10 single point of a slab in our DFT code, 3 runs (272 atoms): 616 to 753 s each on 60 vCPUs (Intel Xeon).", "r²SCAN+rVV10 single point of a slab in our DFT code, 4 runs (128 to 144 atoms): 121 to 162 s each on 16 vCPUs (AMD EPYC)."]}